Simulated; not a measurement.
{"material": "Pm-3m Pd₃Sn(111) on I4/mcm Ba₃SiO₅(110)", "family": "metals on semiconductors and insulators", "design": {"substrate": "Ba3SiO5", "film": "Pd3Sn", "fit": 1}, "method": "One abrupt interface between two stoichiometric slabs in vacuum, at 0 K, with the film strained to the substrate. Indices are on the axes of each space group's standard setting. Each crystal was relaxed beforehand in r²SCAN+rVV10 in VASP. The learned potential PET-MAD ranked its faces and endings, and with D3 chose the arrangement, and but for magnetic metals and some other magnets set the film's thinning and inner displacements and each slab's far face, which DFT holds as they are. r²SCAN+rVV10 in our DFT code (PAW, 480 eV, dipole correction) relaxed up to 6 Å on each side of the interface, and the same atoms of each slab alone, for up to three pairs of endings. The values are those of the pair with the highest work of separation less the cost of its two cuts, which is the potential's less what the bare slabs gain in DFT. Band edges are those of the unstrained bulk crystals in HSE06, plus any spin–orbit shift from r²SCAN in VASP, lined up by the atoms' potentials in each slab's middle, and followed to the interface along any field there.", "check_against_measurements": {"summary": "The barriers were compared with published measurements on 249 pairs, whatever face was measured and with a pair's two barriers related by its measured gap, and were 0.45 eV off for electrons and 0.53 for holes (root mean square), with the largest misses on wide gaps. Their differences between two substrates under one metal beat predicting none, though for electrons only narrowly without the gaps of over 5 eV, but those between two metals on one substrate didn't: they were 0.44 eV off against 0.38, though 70% of those measured at 0.2 eV or more had the right sign. The works were compared with those of 62 pairs, mostly from liquid drops on ceramics or glass and then raised by 28% (the median by which the solid metals' calculated surface energies exceed their liquids' measured surface tensions), and were 0.76 J/m² too high on average, most of all on nitrides, SiC and diamond, and their differences were worse than predicting none (1.04 against 0.54 J/m²). The dipole is unchecked. Where two metals' barriers were calculated to differ by 0.65 eV or more, the measured difference was typically a third of that, so a ranking of metals is the calculation's, and may not hold in real contacts. The 25 electron barriers that were calculated at 0.6 eV or less, with 1.5 eV or more for holes, were 0.5 eV too low on average. About a fifth of the library was added after this comparison: most of its magnets, ordered alloys and semimetals, every crystal of over 24 atoms, and those with Pr, Nd or a noble gas. Eleven electron barriers with those metals, seven of them Cr's, were then 0.77 eV off, or 0.43 without Cr on BN, which was 2.2 eV too low. Three more were stopped unfinished.", "properties": {"electron barrier": {"bar": "missed, with an error in a change of substrate of 0.63 eV, against a bar of 0.40 and 1.31 for predicting no change", "least_change_taken_as_resolved": "0.65 eV"}, "hole barrier": {"bar": "missed, with an error in a change of substrate of 0.80 eV, against a bar of 0.40 and 1.71 for predicting no change", "least_change_taken_as_resolved": "0.8 eV"}}, "failed": {"a barrier's change between two metals on one substrate": "an error of 0.44 eV, against a bar of 0.40 and 0.38 for predicting no change", "work of separation": "an error in a change of 1.04 J/m², against a bar of 0.45 and 0.54 for predicting no change"}}, "known_limit": "Against measurements of liquid metals on crystals with a gap, this method's works of separation did worse than predicting no change. They are those of ideal, clean faces, and can be many times the measured ones, above all on diamond, SiC and nitrides. Our DFT code often warns that a k-mesh, which is shifted off Γ, lacks the crystal's symmetry. For 107 bulk crystals with that warning, the HSE06 gaps were within 0.1 eV of VASP's. Its effect on the slabs is untested.", "warnings": ["Nothing tests how far the two crystals would react in time, or whether this interface could be grown. Other faces, endings or oxygen contents can give very different values."], "substrate": {"formula": "Ba3SiO5", "space_group": "I4/mcm", "lattice_lengths_A": [7.252, 7.252, 11.241], "face": "(110)", "cells_in_the_ending": 1, "outer_planes_before_relaxing": "Ba₂O₂, Ba at 0.7 Å, O₂ at 1.3 Å, Ba₂Si₂O₄ at 2.6 Å", "on_the_relaxed_bare_face": "each element's outermost atom lies at a depth of 0.0 Å for O, 0.1 Å for Ba and 2.5 Å for Si", "hse06_gap_eV": 4.94, "r2scan_rvv10_gap_without_spin_orbit_coupling_eV": 3.93, "spin_orbit_coupling_included": true, "bare_ionisation_energy_eV": 4.61, "bare_electron_affinity_eV": -0.33}, "film": {"formula": "Pd3Sn", "space_group": "Pm-3m", "lattice_lengths_A": [3.993, 3.993, 3.993], "face": "(111)", "cells_in_the_ending": 1, "outer_planes_before_relaxing": "Pd₃Sn, Pd₃Sn at 2.3 Å", "on_the_relaxed_bare_face": "each element's outermost atom lies at a depth of 0.0 Å for Sn and 0.0 Å for Pd", "note": "The lattice lengths are the unstrained crystal's, and the bare levels the strained film's.", "bare_work_function_eV": 4.67}, "fit": "4 cells of Pd₃Sn(111) on 2 of Ba₃SiO₅(110), with [1-21] along [1-10], in 115.3 Å² and 224 atoms; the film is strained by +4.9% and −0.5% in the plane and −1.7% along its normal", "values": {"electron_barrier_eV": 2.65, "hole_barrier_eV": 2.29, "work_of_separation_J_per_m2": 1.09, "shortest_distance_across_A": 2.13, "interface_dipole_eV": 2.35}, "standard_errors": {}, "definitions": {"electron_barrier_eV": "The substrate's conduction edge less the Fermi level.", "hole_barrier_eV": "The Fermi level less the substrate's valence edge.", "work_of_separation_J_per_m2": "The energy to part the interface into two relaxed slabs, with the film still strained.", "shortest_distance_across_A": "The shortest distance between an atom of the substrate and one of the film.", "interface_dipole_eV": "How far joining raises the film's levels against the substrate's, from where a common vacuum level puts them."}, "search": ["the learned potential PET-MAD, with D3's dispersion, relaxed 32 placings of 3 pairs of endings, and has a work of separation of 1.13 J/m² for this one", "Ba₃SiO₅ ends, before relaxing and in one cell of its face, in Ba₂O₂, Ba at 0.7 Å, O₂ at 1.3 Å, Ba₂Si₂O₄ at 2.6 Å", "Pd₃Sn ends, before relaxing and in one cell of its face, in Pd₃Sn, Pd₃Sn at 2.3 Å"], "other_endings": ["in the same DFT with Ba₃SiO₅ ending in BaO, Ba at 0.7 Å, O₂ at 1.3 Å, Ba₂Si₂O₄ at 2.6 Å (the cut goes through a plane of Ba₂O₂, and leaves it partly filled, with BaO), which ranks 0.27 J/m² behind: electron barrier 3.56 eV, hole barrier 1.38 eV, dipole +1.83 eV and work of separation 0.78 J/m², with a bare ionisation energy of 4.22 eV for Ba₃SiO₅ and Sn–O nearest across (its joined cell's furthest atom, of O, moved 0.53 Å)", "in the same DFT with Ba₃SiO₅ ending in Ba, O₂ at 0.6 Å, Ba₂Si₂O₄ at 1.9 Å, which ranks 0.29 J/m² behind: electron barrier 3.39 eV, hole barrier 1.54 eV, dipole +1.81 eV and work of separation 0.81 J/m², with a bare ionisation energy of 4.41 eV for Ba₃SiO₅ and Pd–O nearest across (its joined cell's furthest atom, of Ba, moved 0.44 Å)"], "bonding": "shortest distance across 2.13 Å (Pd–O, the film's atom first); contacts within 1.17 times their covalent radii and 0.7 Å of both atoms' shortest: Pd–O 3.5 per nm² at 2.13–2.15 Å, Pd–Ba 5.2 per nm² at 2.92–3.43 Å, Sn–Ba 1.7 per nm² at 3.60–3.61 Å", "structure": {"cell_A": [[6.912, 7.576, 0.0], [-8.304, 7.576, 0.0], [0.0, 0.0, 44.8]], "symbols": "Ba O O Ba Ba Si Si O O O O O O Ba Ba Ba O O Ba O O Ba Ba Si Si O O O O O O Ba Ba Ba O O Ba O O Ba Ba Si Si O O O O O O Ba Ba Ba O O Ba O O Ba Ba Si Si O O O O O O Ba Ba Ba O O Ba O O Ba Ba Si Si O O O O O O Ba Ba Ba O O Ba O O Ba Ba Si Si O O O O O O Ba Ba Ba O O Ba O O Ba Ba Si Si O O O O O O Ba Ba Ba O O Ba O O Ba Ba Si Si O O O O O O Ba Ba Ba O O Pd Pd Pd Sn Pd Pd Pd Sn Pd Pd Pd Sn Pd Pd Pd Sn Pd Pd Pd Sn Pd Pd Pd Sn Pd Pd Pd Sn Pd Pd Pd Sn Pd Pd Pd Sn Pd Pd Pd Sn Pd Pd Pd Sn Pd Pd Pd Sn Pd Pd Pd Sn Pd Pd Pd Sn Pd Pd Pd Sn Pd Pd Pd Sn Pd Pd Pd Sn Pd Pd Pd Sn Pd Pd Pd Sn Pd Pd Pd Sn", "substrate_atoms": 144, "positions_from_the_learned_potential_A": [[1.72, 1.9, 6.87], [3.86, 6.89, 7.29], [-1.79, 12.06, 7.29], [6.36, 6.98, 8.42], [4.0, 4.39, 8.42], [-0.29, 3.73, 8.46], [-4.56, 7.63, 8.45], [-4.5, 9.29, 8.42], [-1.05, 9.64, 8.41], [1.39, 7.42, 8.41], [1.37, 3.94, 8.42], [-1.64, 11.9, 9.86], [3.69, 7.04, 9.86], [-6.58, 9.47, 10.43], [1.38, 5.68, 11.04], [-2.77, 9.47, 11.05], [-4.8, 11.41, 11.01], [6.87, 7.53, 11.01], [5.18, 5.68, 11.76], [0.38, 3.13, 12.35], [-5.23, 8.24, 12.35], [2.98, 3.27, 13.66], [-7.83, 8.09, 13.66], [-4.5, 7.58, 13.66], [-0.35, 3.79, 13.66], [-0.19, 5.42, 13.66], [2.95, 5.94, 13.66], [-2.66, 11.06, 13.66], [-2.89, 7.88, 13.66], [-5.23, 8.24, 14.98], [0.38, 3.13, 14.98], [5.18, 5.68, 15.53], [-2.77, 9.47, 16.23], [1.38, 5.68, 16.23], [0.0, 0.0, 16.23], [3.46, 3.79, 16.23], [1.73, 1.89, 16.93], [3.83, 6.91, 17.48], [-1.77, 12.03, 17.48], [6.44, 7.06, 18.79], [3.93, 4.3, 18.79], [-0.35, 3.79, 18.79], [-4.5, 7.58, 18.79], [-4.34, 9.21, 18.79], [-1.2, 9.73, 18.79], [1.5, 7.27, 18.79], [1.26, 4.1, 18.79], [-1.77, 12.03, 20.11], [3.83, 6.91, 20.11], [1.73, 1.89, 20.66], [1.38, 5.68, 21.36], [-2.77, 9.47, 21.35], [3.42, 3.76, 21.39], [0.02, 0.04, 21.39], [5.18, 5.69, 22.04], [0.37, 3.14, 22.66], [-5.24, 8.25, 22.65], [2.93, 3.22, 24.01], [0.52, 0.58, 24.0], [3.17, 7.52, 23.92], [-0.41, 3.85, 23.92], [-0.24, 5.48, 23.87], [3.0, 5.89, 23.87], [-2.71, 11.09, 23.84], [-2.84, 7.85, 23.84], [-5.06, 8.08, 25.29], [0.22, 3.27, 25.3], [-3.07, 13.22, 25.79], [-2.78, 9.47, 26.22], [1.37, 5.71, 26.23], [-1.49, 15.03, 26.51], [-4.71, 11.45, 26.51], [1.03, 9.47, 6.87], [-3.75, 6.89, 7.29], [-1.09, 4.48, 7.29], [-1.25, 6.98, 8.42], [-3.61, 4.39, 8.42], [-0.98, 11.31, 8.46], [3.05, 7.63, 8.45], [3.11, 9.29, 8.42], [-0.35, 2.07, 8.41], [-6.22, 7.42, 8.41], [0.67, 11.52, 8.42], [-0.94, 4.32, 9.86], [-3.92, 7.04, 9.86], [1.03, 9.47, 10.43], [0.68, 13.26, 11.04], [-2.08, 1.9, 11.05], [-4.11, 3.84, 11.01], [-0.74, 7.53, 11.01], [-2.43, 5.68, 11.76], [-0.32, 10.7, 12.35], [2.38, 8.24, 12.35], [2.29, 10.85, 13.66], [-0.22, 8.09, 13.66], [3.11, 7.58, 13.66], [-1.04, 11.36, 13.66], [-0.89, 13.0, 13.66], [-4.66, 5.94, 13.66], [-1.96, 3.48, 13.66], [4.72, 7.88, 13.66], [2.38, 8.24, 14.98], [-0.32, 10.7, 14.98], [-2.42, 5.68, 15.53], [4.84, 9.47, 16.23], [-6.23, 5.68, 16.23], [-0.7, 7.58, 16.23], [-4.15, 3.79, 16.23], [1.03, 9.47, 16.93], [-3.77, 6.91, 17.48], [-1.07, 4.45, 17.48], [-1.17, 7.06, 18.79], [-3.68, 4.3, 18.79], [-1.04, 11.36, 18.79], [3.11, 7.58, 18.79], [3.27, 9.21, 18.79], [-0.51, 2.15, 18.79], [-6.11, 7.27, 18.79], [0.57, 11.67, 18.79], [-1.07, 4.45, 20.11], [-3.77, 6.91, 20.11], [1.03, 9.47, 20.66], [0.69, 13.25, 21.35], [-2.07, 1.89, 21.36], [2.73, 11.33, 21.39], [-0.67, 7.61, 21.39], [-2.42, 5.68, 22.04], [-0.31, 10.69, 22.65], [2.39, 8.23, 22.67], [2.25, 10.78, 24.01], [-0.17, 8.15, 24.0], [-4.45, 7.53, 23.89], [-1.09, 11.41, 23.89], [-0.92, 13.04, 23.84], [-4.62, 5.89, 23.83], [-2.02, 3.53, 23.87], [4.79, 7.84, 23.87], [2.55, 8.09, 25.3], [-0.48, 10.85, 25.29], [-2.48, 5.73, 25.8], [-2.06, 1.89, 26.23], [0.69, 13.25, 26.22], [-0.78, 7.44, 26.51], [-4.04, 3.91, 26.51], [1.69, 10.18, 37.86], [-2.44, 3.56, 37.87], [3.78, 8.28, 37.86], [-0.38, 1.65, 37.93], [-2.01, 1.95, 35.65], [2.13, 8.56, 35.66], [-4.09, 3.85, 35.66], [0.06, 10.46, 35.68], [-7.11, 8.86, 33.42], [5.34, 7.92, 33.42], [-0.88, 3.18, 33.42], [3.27, 9.81, 33.42], [1.65, 10.23, 31.07], [-2.56, 3.5, 31.17], [3.6, 8.2, 31.23], [-0.34, 1.57, 31.15], [4.87, 9.34, 29.13], [2.06, 8.5, 28.9], [-4.03, 3.75, 28.62], [4.1, 6.6, 29.02], [-2.46, 13.96, 37.86], [-6.59, 7.35, 37.87], [-0.38, 12.07, 37.86], [-4.54, 5.44, 37.93], [-6.16, 5.73, 35.65], [-2.02, 12.35, 35.66], [-8.24, 7.64, 35.66], [4.22, 6.68, 35.68], [-2.96, 5.08, 33.42], [1.19, 11.7, 33.42], [-5.03, 6.97, 33.42], [-0.89, 13.6, 33.42], [5.82, 6.43, 31.11], [-6.69, 7.3, 31.13], [-0.53, 11.99, 31.23], [-4.51, 5.36, 31.16], [0.72, 13.11, 29.12], [-2.06, 12.26, 28.93], [-1.31, 15.06, 28.63], [-0.02, 10.35, 28.89], [-3.84, 8.28, 37.86], [-1.06, 9.24, 37.87], [-1.76, 6.39, 37.86], [1.0, 7.33, 37.93], [-0.63, 7.63, 35.65], [-3.4, 6.67, 35.66], [-2.71, 9.53, 35.66], [-5.47, 8.57, 35.68], [2.58, 6.97, 33.42], [-0.19, 6.02, 33.42], [0.5, 8.86, 33.42], [-2.27, 7.92, 33.42], [-3.9, 8.13, 31.23], [-1.09, 9.14, 31.13], [-1.72, 6.36, 31.11], [0.92, 7.36, 31.15], [-0.78, 7.62, 28.63], [-3.5, 6.63, 28.93], [-2.9, 9.47, 29.12], [-1.39, 4.67, 29.02], [0.31, 4.49, 37.86], [3.09, 5.45, 37.87], [-5.91, 10.17, 37.86], [-3.16, 11.12, 37.93], [-4.78, 11.42, 35.65], [0.75, 2.88, 35.66], [1.45, 5.74, 35.66], [-1.32, 4.78, 35.68], [-1.58, 10.76, 33.42], [-4.34, 9.81, 33.42], [-3.65, 12.65, 33.42], [1.89, 4.13, 33.42], [0.25, 4.32, 31.23], [3.05, 5.33, 31.17], [-5.85, 10.13, 31.07], [-3.23, 11.13, 31.16], [3.43, 3.88, 28.62], [0.69, 2.81, 28.9], [1.28, 5.68, 29.13], [-5.59, 8.49, 28.89]], "relaxed_positions_A": [[1.72, 1.9, 6.87], [3.86, 6.89, 7.29], [-1.79, 12.06, 7.29], [6.36, 6.98, 8.42], [4.0, 4.39, 8.42], [-0.29, 3.73, 8.46], [-4.56, 7.63, 8.45], [-4.5, 9.29, 8.42], [-1.05, 9.64, 8.41], [1.39, 7.42, 8.41], [1.37, 3.94, 8.42], [-1.64, 11.9, 9.86], [3.69, 7.04, 9.86], [-6.58, 9.47, 10.43], [1.38, 5.68, 11.04], [-2.77, 9.47, 11.05], [-4.8, 11.41, 11.01], [6.87, 7.53, 11.01], [5.18, 5.68, 11.76], [0.38, 3.13, 12.35], [-5.23, 8.24, 12.35], [2.98, 3.27, 13.66], [-7.83, 8.09, 13.66], [-4.5, 7.58, 13.66], [-0.35, 3.79, 13.66], [-0.19, 5.42, 13.66], [2.95, 5.94, 13.66], [-2.66, 11.06, 13.66], [-2.89, 7.88, 13.66], [-5.23, 8.24, 14.98], [0.38, 3.13, 14.98], [5.18, 5.68, 15.53], [-2.77, 9.47, 16.23], [1.38, 5.68, 16.23], [0.0, 0.0, 16.23], [3.46, 3.79, 16.23], [1.73, 1.89, 16.93], [3.83, 6.91, 17.48], [-1.77, 12.03, 17.48], [6.44, 7.06, 18.79], [3.93, 4.3, 18.79], [-0.35, 3.79, 18.79], [-4.5, 7.58, 18.79], [-4.34, 9.21, 18.79], [-1.2, 9.73, 18.79], [1.5, 7.27, 18.79], [1.26, 4.1, 18.79], [-1.77, 12.03, 20.11], [3.83, 6.91, 20.11], [1.73, 1.89, 20.66], [1.38, 5.68, 21.35], [-2.77, 9.47, 21.35], [3.42, 3.76, 21.39], [0.03, 0.03, 21.38], [5.19, 5.69, 22.03], [0.38, 3.13, 22.66], [-5.24, 8.26, 22.66], [2.93, 3.22, 24.01], [0.53, 0.58, 24.0], [3.18, 7.53, 23.9], [-0.4, 3.86, 23.9], [-0.23, 5.49, 23.83], [3.01, 5.9, 23.86], [-2.7, 11.09, 23.82], [-2.83, 7.85, 23.83], [-5.04, 8.07, 25.29], [0.22, 3.31, 25.3], [-3.08, 13.24, 25.78], [-2.77, 9.48, 26.2], [1.39, 5.72, 26.21], [-1.53, 15.07, 26.48], [-4.66, 11.45, 26.49], [1.03, 9.47, 6.87], [-3.75, 6.89, 7.29], [-1.09, 4.48, 7.29], [-1.25, 6.98, 8.42], [-3.61, 4.39, 8.42], [-0.98, 11.31, 8.46], [3.05, 7.63, 8.45], [3.11, 9.29, 8.42], [-0.35, 2.07, 8.41], [-6.22, 7.42, 8.41], [0.67, 11.52, 8.42], [-0.94, 4.32, 9.86], [-3.92, 7.04, 9.86], [1.03, 9.47, 10.43], [0.68, 13.26, 11.04], [-2.08, 1.9, 11.05], [-4.11, 3.84, 11.01], [-0.74, 7.53, 11.01], [-2.43, 5.68, 11.76], [-0.32, 10.7, 12.35], [2.38, 8.24, 12.35], [2.29, 10.85, 13.66], [-0.22, 8.09, 13.66], [3.11, 7.58, 13.66], [-1.04, 11.36, 13.66], [-0.89, 13.0, 13.66], [-4.66, 5.94, 13.66], [-1.96, 3.48, 13.66], [4.72, 7.88, 13.66], [2.38, 8.24, 14.98], [-0.32, 10.7, 14.98], [-2.42, 5.68, 15.53], [4.84, 9.47, 16.23], [-6.23, 5.68, 16.23], [-0.7, 7.58, 16.23], [-4.15, 3.79, 16.23], [1.03, 9.47, 16.93], [-3.77, 6.91, 17.48], [-1.07, 4.45, 17.48], [-1.17, 7.06, 18.79], [-3.68, 4.3, 18.79], [-1.04, 11.36, 18.79], [3.11, 7.58, 18.79], [3.27, 9.21, 18.79], [-0.51, 2.15, 18.79], [-6.11, 7.27, 18.79], [0.57, 11.67, 18.79], [-1.07, 4.45, 20.11], [-3.77, 6.91, 20.11], [1.03, 9.47, 20.66], [0.69, 13.26, 21.35], [-2.07, 1.9, 21.35], [2.74, 11.33, 21.39], [-0.66, 7.61, 21.38], [-2.42, 5.68, 22.03], [-0.29, 10.69, 22.66], [2.38, 8.24, 22.66], [2.25, 10.79, 24.0], [-0.16, 8.16, 23.99], [-4.44, 7.53, 23.88], [-1.09, 11.42, 23.88], [-0.93, 13.05, 23.83], [-4.62, 5.9, 23.82], [-2.01, 3.54, 23.86], [4.79, 7.85, 23.83], [2.58, 8.1, 25.3], [-0.5, 10.87, 25.29], [-2.45, 5.72, 25.78], [-2.04, 1.9, 26.21], [0.69, 13.26, 26.2], [-0.75, 7.42, 26.48], [-4.07, 3.97, 26.49], [1.67, 10.16, 37.86], [-2.47, 3.54, 37.86], [3.75, 8.26, 37.85], [-0.41, 1.63, 37.92], [-2.03, 1.93, 35.65], [2.1, 8.54, 35.65], [-4.11, 3.83, 35.65], [0.04, 10.45, 35.67], [-7.13, 8.84, 33.41], [5.32, 7.9, 33.41], [-0.9, 3.16, 33.41], [3.24, 9.79, 33.41], [1.62, 10.23, 31.05], [-2.58, 3.46, 31.15], [3.56, 8.21, 31.23], [-0.34, 1.55, 31.17], [4.88, 9.27, 29.13], [2.03, 8.52, 28.89], [-3.98, 3.73, 28.61], [4.04, 6.61, 29.05], [-2.48, 13.94, 37.86], [-6.62, 7.33, 37.86], [-0.4, 12.05, 37.85], [-4.56, 5.42, 37.92], [-6.18, 5.71, 35.65], [-2.05, 12.33, 35.65], [-8.26, 7.62, 35.65], [4.19, 6.66, 35.67], [-2.98, 5.06, 33.41], [1.17, 11.68, 33.41], [-5.06, 6.95, 33.41], [-0.91, 13.58, 33.41], [5.78, 6.43, 31.09], [-6.7, 7.26, 31.11], [-0.57, 11.99, 31.23], [-4.52, 5.35, 31.18], [0.72, 13.03, 29.11], [-2.08, 12.27, 28.92], [-1.25, 15.04, 28.61], [-0.07, 10.36, 28.93], [-3.86, 8.26, 37.86], [-1.09, 9.22, 37.86], [-1.78, 6.37, 37.85], [0.97, 7.31, 37.92], [-0.65, 7.61, 35.65], [-3.43, 6.65, 35.65], [-2.73, 9.51, 35.65], [-5.49, 8.55, 35.67], [2.55, 6.95, 33.41], [-0.21, 6.0, 33.41], [0.48, 8.84, 33.41], [-2.29, 7.9, 33.41], [-3.9, 8.09, 31.23], [-1.14, 9.12, 31.11], [-1.72, 6.33, 31.09], [0.9, 7.36, 31.17], [-0.8, 7.7, 28.61], [-3.49, 6.61, 28.92], [-2.98, 9.47, 29.11], [-1.38, 4.61, 29.05], [0.29, 4.47, 37.86], [3.07, 5.43, 37.86], [-5.93, 10.15, 37.85], [-3.18, 11.1, 37.92], [-4.8, 11.4, 35.65], [0.72, 2.86, 35.65], [1.42, 5.72, 35.65], [-1.34, 4.76, 35.67], [-1.6, 10.74, 33.41], [-4.37, 9.79, 33.41], [-3.68, 12.63, 33.41], [1.86, 4.11, 33.41], [0.26, 4.29, 31.23], [3.0, 5.31, 31.15], [-5.86, 10.11, 31.05], [-3.24, 11.12, 31.18], [3.4, 3.94, 28.61], [0.7, 2.79, 28.89], [1.19, 5.69, 29.13], [-5.57, 8.44, 28.93]], "largest_force_eV_per_A": 0.074}, "run_times": ["structure search with the learned potential PET-MAD and D3 (224 atoms): 727 s on 16 vCPUs (AMD EPYC).", "r²SCAN+rVV10 potentials and edges of a bulk crystal in our DFT code (18 atoms): 9 s on 16 vCPUs (AMD EPYC).", "HSE06 band edges of a bulk crystal in our DFT code (18 atoms): 22 s on 16 vCPUs (Intel Xeon).", "r²SCAN+rVV10 relaxation of a slab in our DFT code, 7 runs (80 to 224 atoms): 89 to 1,969 s each on 16 vCPUs (AMD EPYC, Intel Xeon).", "r²SCAN+rVV10 single point of a slab in our DFT code, 3 runs (224 atoms): 991 to 1,221 s each on 60 vCPUs (Intel Xeon).", "r²SCAN+rVV10 single point of a slab in our DFT code, 4 runs (80 to 144 atoms): 158 to 390 s each on 16 vCPUs (Intel Xeon)."]}